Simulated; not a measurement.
{"material": "amorphous Al₄₁Mg₃₇Si₂₂ oxide", "family": "silicate, aluminate and oxynitride glasses", "design": {"Al": 41, "Mg": 37, "Sr": 0, "La": 0, "Y": 0, "Sc": 0, "Ta": 0, "Ti": 0, "nitrogen": 0}, "nominal_atomic_percent": {"Al": 16.91, "Mg": 15.26, "Si": 9.07, "O": 58.76}, "method": "One small cell of this glass, which a learned potential quenched from the melt. r²SCAN in the DFT code relaxed the atoms without spin, in a cell whose volume the potential had set, and HSE06 was run on the result. A gap lies between a cell's highest filled and lowest empty levels at Γ, so tail and defect states count. The formation energy is from the elements' crystals and O₂ and N₂ molecules, with no correction. The quench is many orders of magnitude faster than any real melt's, and the glass has no hydrogen or pores, so a deposited film may be denser or lighter. This composition may crystallise or unmix when it is really melted.", "check_against_measurements": "None of these values has been checked against measurements.", "atoms_in_the_cell": {"Al": 12, "Mg": 12, "O": 46, "Si": 8}, "shows_crystalline_order": false, "formation_energy_ev_per_atom": -3.007, "r2scan_gap_ev": 4.011, "hse06_gap_ev": 5.123, "relaxation": {"converged": true, "steps": 6, "energy_change_ev": -0.068, "largest_force_left_ev_per_angstrom": 0.027}, "structure_from_the_learned_potential": {"cubic_cell_side_angstrom": 9.879, "positions_angstrom": {"Al": [[3.788, 7.225, 0.417], [3.973, 0.283, 9.185], [8.515, 8.581, 9.366], [7.967, 7.73, 2.69], [0.238, 4.048, 7.253], [7.6, 3.04, 6.192], [4.599, 2.546, 7.149], [6.017, 9.226, 1.064], [9.74, 1.674, 8.618], [1.939, 4.962, 2.363], [3.488, 7.818, 2.969], [6.856, 5.523, 4.515]], "Mg": [[2.013, 2.101, 6.55], [6.539, 5.179, 1.297], [2.71, 2.868, 9.51], [9.551, 3.389, 4.101], [1.654, 5.293, 5.036], [1.294, 7.082, 8.309], [1.42, 9.218, 0.733], [7.835, 1.013, 3.269], [3.291, 7.637, 5.86], [6.774, 0.211, 7.676], [8.43, 6.67, 6.659], [7.356, 3.171, 9.181]], "O": [[3.091, 5.749, 6.381], [7.288, 6.096, 2.869], [5.447, 6.524, 0.224], [3.839, 2.745, 5.572], [3.557, 1.31, 7.826], [7.606, 8.411, 1.076], [5.641, 9.642, 9.261], [2.154, 9.044, 2.585], [3.019, 6.201, 8.964], [1.033, 1.221, 0.298], [9.19, 8.438, 6.624], [7.074, 8.964, 3.66], [1.61, 3.579, 1.242], [6.039, 3.341, 0.947], [0.892, 3.536, 5.681], [1.275, 3.049, 8.25], [9.626, 1.994, 2.635], [0.935, 9.648, 4.877], [4.019, 3.882, 8.183], [2.939, 6.424, 1.834], [2.068, 7.299, 4.301], [3.052, 8.75, 9.637], [4.68, 8.319, 1.744], [4.026, 1.62, 0.563], [6.29, 0.912, 1.876], [7.908, 4.739, 5.692], [1.951, 8.415, 6.979], [0.503, 5.037, 3.346], [8.72, 2.963, 7.566], [7.956, 2.239, 4.723], [6.839, 7.061, 5.368], [4.519, 2.452, 3.018], [9.047, 2.808, 0.186], [8.403, 0.389, 8.808], [0.238, 8.034, 9.644], [6.318, 2.377, 7.307], [5.519, 4.459, 4.39], [5.928, 9.51, 6.083], [4.581, 8.007, 4.409], [7.423, 7.525, 8.353], [5.335, 6.084, 7.574], [3.005, 4.46, 3.707], [7.299, 5.097, 9.257], [0.659, 0.825, 7.199], [0.214, 5.766, 7.306], [9.601, 8.098, 3.047]], "Si": [[6.402, 6.334, 8.786], [1.096, 8.516, 3.723], [0.652, 9.265, 6.477], [4.228, 3.545, 4.182], [5.212, 2.121, 1.595], [3.828, 5.444, 7.768], [6.11, 8.461, 4.914], [0.357, 2.453, 1.216]]}}, "structure_relaxed_by_dft": {"cubic_cell_side_angstrom": 9.879, "positions_angstrom": {"Al": [[3.796, 7.222, 0.418], [3.99, 0.273, 9.192], [8.527, 8.579, 9.391], [7.963, 7.729, 2.716], [0.237, 4.064, 7.246], [7.598, 3.053, 6.189], [4.604, 2.529, 7.154], [6.021, 9.22, 1.094], [9.75, 1.68, 8.606], [1.915, 4.954, 2.378], [3.469, 7.813, 2.97], [6.849, 5.524, 4.537]], "Mg": [[1.993, 2.108, 6.532], [6.557, 5.195, 1.281], [2.698, 2.857, 9.509], [9.589, 3.342, 4.097], [1.625, 5.296, 5.039], [1.292, 7.062, 8.321], [1.435, 9.227, 0.721], [7.832, 1.022, 3.277], [3.263, 7.625, 5.859], [6.816, 0.133, 7.672], [8.436, 6.706, 6.654], [7.368, 3.183, 9.167]], "O": [[3.088, 5.734, 6.381], [7.291, 6.088, 2.879], [5.468, 6.55, 0.22], [3.833, 2.737, 5.579], [3.558, 1.298, 7.834], [7.611, 8.404, 1.094], [5.653, 9.624, 9.275], [2.137, 9.036, 2.568], [3.029, 6.188, 8.966], [1.05, 1.222, 0.276], [9.141, 8.493, 6.551], [7.031, 8.972, 3.643], [1.612, 3.571, 1.249], [6.037, 3.359, 0.951], [0.885, 3.538, 5.679], [1.273, 3.061, 8.245], [9.637, 1.973, 2.622], [0.983, 9.671, 4.881], [4.026, 3.875, 8.18], [2.928, 6.414, 1.829], [2.056, 7.299, 4.288], [3.057, 8.743, 9.625], [4.661, 8.327, 1.75], [4.042, 1.625, 0.561], [6.306, 0.93, 1.861], [7.897, 4.762, 5.728], [1.901, 8.372, 6.969], [0.487, 5.022, 3.355], [8.73, 2.959, 7.554], [7.968, 2.256, 4.72], [6.845, 7.08, 5.358], [4.536, 2.46, 3.021], [9.058, 2.797, 0.178], [8.414, 0.382, 8.824], [0.245, 8.025, 9.658], [6.321, 2.382, 7.306], [5.516, 4.454, 4.418], [5.912, 9.501, 6.085], [4.567, 7.995, 4.413], [7.423, 7.553, 8.35], [5.338, 6.099, 7.576], [2.986, 4.444, 3.712], [7.311, 5.115, 9.239], [0.671, 0.816, 7.211], [0.213, 5.786, 7.276], [9.586, 8.121, 3.096]], "Si": [[6.408, 6.355, 8.781], [1.102, 8.537, 3.727], [0.638, 9.265, 6.462], [4.223, 3.541, 4.192], [5.219, 2.128, 1.595], [3.837, 5.437, 7.764], [6.09, 8.466, 4.911], [0.369, 2.432, 1.206]]}}, "run_times": ["a learned potential's quench at 7 K/ps in LAMMPS, 4 melts to a run, 4 runs (400 to 403 atoms): 4,160 to 4,257 s each on 4 vCPUs (AMD EPYC).", "a learned potential's quench of 6 small cells in LAMMPS (80 atoms): 305 s on 4 vCPUs (AMD EPYC).", "r²SCAN relaxation, 6 runs (78 to 82 atoms): 10 to 39 s each on 16 vCPUs (AMD EPYC, Intel Xeon).", "r²SCAN single point, 6 runs (78 to 82 atoms): 6 to 11 s each on 16 vCPUs (AMD EPYC, Intel Xeon).", "HSE06 single point, 6 runs (78 to 82 atoms): 19 to 22 s each on 16 vCPUs (AMD EPYC)."]}